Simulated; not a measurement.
{"material": "amorphous As₃₄Si₁₁Se₃₅.₂Te₁₉.₈", "family": "chalcogenide glasses", "design": {"Ge": 0, "As": 34, "Sb": 0, "Si": 11, "Ga": 0, "chalcogens": {"Se": 64, "Te": 36}}, "nominal_atomic_percent": {"As": 34, "Si": 11, "Se": 35.2, "Te": 19.8}, "method": "One small cell of this glass, which a learned potential quenched from the melt. r²SCAN-D3 in the DFT code relaxed the atoms without spin, in a cell whose volume the potential had set, and HSE06 was run on the result. A gap lies between a cell's highest filled and lowest empty levels at Γ. The gap without tail states leaves about four orbitals per hundred atoms out of each band. The formation energy is from the elements' crystals, with no correction. The quench is many orders of magnitude faster than any real melt's, and the glass has no hydrogen or pores, so a deposited film may be denser or lighter. This composition may crystallise or unmix when it is really melted. In tests r²SCAN-D3 lowered the potential's resting cells by 20 to 75 meV/atom, so the potential's structures are approximate.", "check_against_measurements": "None of these values has been checked against measurements.", "atoms_in_the_cell": {"As": 28, "Se": 29, "Si": 9, "Te": 17}, "shows_crystalline_order": false, "formation_energy_ev_per_atom": -0.067, "r2scan_gap_ev": 1.096, "r2scan_gap_without_tail_states_ev": 1.501, "hse06_gap_ev": 1.55, "hse06_gap_without_tail_states_ev": 1.971, "relaxation": {"converged": true, "steps": 17, "energy_change_ev": -2.317, "largest_force_left_ev_per_angstrom": 0.045}, "structure_from_the_learned_potential": {"cubic_cell_side_angstrom": 13.871, "positions_angstrom": {"As": [[5.797, 13.821, 0.851], [4.283, 7.423, 11.406], [6.919, 11.517, 12.043], [13.541, 11.345, 4.43], [6.548, 5.29, 6.829], [10.094, 2.265, 5.822], [1.154, 8.789, 9.814], [0.481, 8.394, 12.386], [1.467, 12.662, 9.523], [13.773, 10.909, 10.278], [10.847, 3.789, 10.959], [12.407, 5.49, 10.016], [2.138, 11.5, 4.021], [12.029, 0.879, 4.898], [6.641, 7.976, 10.763], [1.836, 13.311, 1.027], [9.777, 10.424, 5.117], [12.499, 11.193, 8.014], [0.672, 12.366, 7.207], [6.122, 3.23, 8.166], [1.599, 8.648, 6.372], [8.75, 0.189, 6.225], [2.549, 10.899, 6.427], [3.223, 7.925, 4.598], [1.707, 0.63, 12.663], [9.195, 5.354, 11.945], [13.535, 8.912, 4.854], [7.354, 11.022, 5.552]], "Se": [[4.223, 4.495, 1.559], [1.901, 5.96, 4.116], [5.086, 1.757, 13.261], [5.877, 4.127, 10.414], [11.828, 0.74, 8.646], [6.406, 8.819, 5.356], [9.606, 8.483, 3.671], [5.006, 13.479, 7.099], [2.922, 1.065, 2.481], [0.8, 10.681, 12.915], [2.508, 9.437, 2.844], [1.533, 2.888, 13.474], [10.499, 1.089, 1.137], [6.648, 10.196, 1.808], [13.217, 0.254, 12.184], [8.449, 5.898, 8.195], [5.541, 12.854, 10.534], [12.021, 3.78, 13.066], [7.811, 13.252, 13.459], [8.385, 0.462, 8.603], [13.83, 2.244, 5.824], [8.21, 3.56, 13.288], [6.626, 6.734, 2.248], [3.404, 9.438, 10.29], [0.717, 2.627, 9.57], [11.966, 4.673, 7.776], [7.795, 8.042, 12.876], [4.069, 8.222, 13.701], [7.458, 10.773, 7.992]], "Si": [[7.356, 8.611, 3.3], [10.205, 3.277, 0.495], [12.983, 2.613, 7.92], [6.205, 8.278, 0.618], [6.655, 12.844, 8.556], [11.94, 8.67, 12.25], [13.717, 0.521, 9.976], [3.44, 2.511, 0.787], [7.485, 5.732, 10.269]], "Te": [[11.327, 7.351, 0.472], [6.385, 1.042, 5.396], [2.623, 5.382, 8.477], [3.97, 12.04, 0.139], [0.097, 7.164, 1.028], [8.523, 3.001, 3.86], [10.229, 4.783, 2.54], [3.613, 3.079, 7.369], [10.768, 7.59, 10.234], [12.27, 8.737, 7.155], [9.179, 11.105, 10.651], [12.381, 11.227, 2.055], [10.048, 12.224, 3.211], [12.651, 1.612, 2.443], [4.724, 7.004, 7.723], [3.798, 4.25, 4.107], [10.862, 10.91, 12.825]]}}, "structure_relaxed_by_dft": {"cubic_cell_side_angstrom": 13.871, "positions_angstrom": {"As": [[5.787, 0.011, 0.732], [4.145, 7.586, 11.469], [6.82, 11.54, 11.784], [13.408, 10.788, 4.461], [6.632, 5.716, 6.908], [10.07, 2.258, 5.893], [1.16, 8.908, 10.154], [0.289, 8.901, 12.53], [1.438, 12.639, 9.225], [13.676, 11.016, 10.127], [10.82, 3.824, 11.127], [12.512, 5.455, 10.315], [1.913, 11.043, 3.854], [12.001, 0.968, 4.929], [6.49, 7.877, 10.658], [1.95, 13.35, 0.741], [9.765, 10.398, 5.254], [12.529, 11.069, 7.91], [0.623, 12.185, 6.873], [6.365, 3.441, 7.835], [1.622, 8.353, 6.413], [8.685, 0.202, 6.126], [2.492, 10.652, 6.253], [3.217, 7.58, 4.684], [1.865, 0.744, 12.407], [9.22, 5.463, 12.106], [13.494, 8.351, 4.976], [7.359, 11.119, 5.574]], "Se": [[4.445, 4.413, 1.532], [1.98, 5.526, 4.37], [4.865, 1.602, 13.021], [6.295, 3.793, 10.22], [11.897, 0.846, 8.514], [6.1, 9.104, 5.179], [9.523, 8.311, 4.102], [5.005, 13.475, 6.666], [2.779, 1.137, 2.28], [0.854, 10.665, 0.0], [2.348, 8.917, 2.847], [1.686, 3.047, 13.17], [10.116, 1.188, 1.423], [7.105, 10.162, 1.729], [13.338, 0.294, 12.017], [8.54, 6.125, 8.322], [5.398, 12.957, 10.302], [11.889, 3.681, 13.295], [7.677, 13.206, 13.277], [8.194, 0.586, 8.451], [13.6, 2.695, 5.678], [8.126, 3.601, 13.321], [6.66, 6.745, 2.304], [3.344, 9.744, 10.61], [0.816, 2.656, 9.436], [12.02, 4.84, 7.978], [7.735, 8.358, 12.719], [4.183, 8.03, 13.823], [7.295, 10.828, 7.965]], "Si": [[7.385, 8.601, 3.368], [10.014, 3.361, 0.688], [13.01, 2.784, 7.883], [6.347, 8.29, 0.623], [6.502, 12.945, 8.35], [11.759, 8.746, 12.654], [13.797, 0.542, 9.808], [3.46, 2.598, 0.649], [7.533, 5.695, 10.346]], "Te": [[11.995, 7.401, 0.932], [6.433, 1.034, 5.001], [2.956, 5.19, 8.919], [4.087, 11.919, 0.235], [0.345, 6.429, 13.501], [8.485, 3.608, 4.286], [10.237, 4.974, 2.636], [3.805, 3.15, 7.325], [10.98, 7.693, 10.48], [12.132, 8.551, 7.198], [9.26, 11.263, 10.65], [12.277, 11.223, 2.151], [9.959, 12.219, 3.359], [12.453, 1.521, 2.378], [4.691, 7.158, 8.018], [4.021, 4.055, 4.082], [10.633, 10.945, 13.058]]}}, "run_times": ["a learned potential's quench at 0.5 K/ps in LAMMPS, 4 melts to a run, 4 runs (399 to 400 atoms): 5,263 to 6,091 s each on 4 vCPUs (AMD EPYC).", "a learned potential's quench of 6 small cells in LAMMPS (82 atoms): 236 s on 4 vCPUs (AMD EPYC).", "r²SCAN-D3 relaxation, 6 runs (82 to 83 atoms): 113 to 264 s each on 16 vCPUs (AMD EPYC, Intel Xeon).", "r²SCAN-D3 single point, 6 runs (82 to 83 atoms): 13 to 36 s each on 16 vCPUs (AMD EPYC, Intel Xeon).", "HSE06 single point, 6 runs (82 to 83 atoms): 33 to 57 s each on 16 vCPUs (AMD EPYC, Intel Xeon)."]}